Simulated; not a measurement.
{"title": "Electromigration barriers: the divacancy in Al4Ca", "crystal": {"formula": "Al4Ca", "structure": "space group I4/mmm", "space group": "I4/mmm (139)", "r²SCAN conventional cell's edges in Å, and its angles": [4.333, 4.333, 11.192, 90.0, 90.0, 90.0]}, "method": "Plane-wave PAW DFT in our DFT code, in a periodic cell of 125 sites, at the perfect crystal's lattice at 0 K, with no spin–orbit coupling or zero-point energy. The learned potential PET-MAD proposed the starting structures, and gives none of the values. Structures and vibrations are r²SCAN's, without spin, with 0.25 eV of Gaussian smearing and k-points about 0.21 Å⁻¹ apart. Energies are single points on an interpolated mesh that is three times as fine, extrapolated from 0.15 eV of smearing to none, each with a search for lower electronic and magnetic states at 0.29 Å⁻¹. PBEsol and RPBE take those structures, scaled to their own volumes of the crystal. The smooth cutoff's middle is 360 eV in r²SCAN and 360 eV in the others. Each energy is corrected to zero pressure, by r²SCAN's stress and bulk modulus. The vibrations of form 2, form 3 and the saddle of hop 6 were run separately, in 15 minutes on an H100, and aren't among its listed runs.", "lab_check": "This method missed its lab check. The main method differed from the measured values of 12 energies of vacancies' formation and migration by 12% on average; 5 elements' activation energies of self-diffusion by 3% on average; 5 elements' diffusion coefficients at high temperatures by a factor of 6.9 on average (all too low); 7 tracers' activation energies in compounds by 27% on average (5 too high); and 4 tracers' diffusion coefficients in compounds by a factor of 110 on average (all too low). Those are in Al, Co, Cu, Mo, MoSi2, Ni2Si, Ni3Al, NiAl, TiAl and W, and we found no firm value for Ru, Rh or Ir. Only the compounds' tracers were outside our limits. Compounds were taken as exactly stoichiometric, though a slight excess of one element can move their energies by more than these misses.", "our_tests": "In r²SCAN, in five or six crystals of high symmetry, cells of over twice the size moved 24 single defects' formation energies by 2% on average (0.13 eV at most), and 10 vacancies' barriers by 2% (0.08 eV). One of those cells' 9 searches for an interstitial missed its lowest form, by 0.2 eV. Denser k-points moved such energies by under 1% on average, and prefactors by up to threefold. A second search, on another potential, repeated 20 of 20 defects' barriers, and VASP's single points differed on 13 by under 1% on average (0.04 eV at most). A search can still miss a lower form or route. ", "about": "As this defect travels it carries 1 Al atom the other way and 1 Ca atom the other way. A migration barrier is the highest saddle of the lowest route found on which the defect advances without end, over the lowest form that has the same atoms, which needn't lie on that route. How much it carries depends on its number too, so the activation energy adds its formation energy, with atoms taken from or given to the bulk. That is an effective energy at 300 °C, with the chemical potentials that the bulk's single defects set at the exact composition. Rates are from classical harmonic transition-state theory, with the forms in equilibrium with each other, and are poor for barriers under about 0.15 eV. All methods use r²SCAN's vibrations of all the free atoms, in which any mode under 1.0 THz counts as that, but for a saddle's unstable one. Diffusion is that of a walk on the listed hops. A hop with no prefactor of its own takes that of r²SCAN's limiting one, and a form with no vibrations of its own takes the entropy of r²SCAN's lowest. The walk's count of parallel paths can be threefold off. The temperatures stand for a working chip, an accelerated test and the hottest step in making its wiring, at zero pressure. The current's force isn't calculated here. Lengths are in Å, volumes in Å³, charges in e and moments in μB. Bader charges are rough, and are left out where the program found their basins unstable.", "search": {"about": "The potential tried hops of near atoms of either element into an empty site, and of two in a chain where one alone fell back. The defect had to stay within about 5 Å across, with at most three further misplaced atoms or empty sites. It sought no saddle over 7 eV. r²SCAN screened the likely hops by single points, and refined the lowest routes by climbing-image elastic bands.", "on the potential": {"forms": 66, "elastic bands": 625}, "in r²SCAN": {"single points": 16, "relaxations": 8, "elastic bands": 9}}, "effective formation energy of its lowest form, eV": {"r²SCAN": 1.33, "PBEsol": 0.98, "RPBE": 1.0, "spread": "0.34 eV, or 31% of their mean size"}, "binding energy of form 1 against its parts far apart (Al vacancy and Ca vacancy), in eV, positive if bound": {"r²SCAN": -0.01, "PBEsol": 0.13, "RPBE": 0.05}, "supercell": [[0.0, 0.0, -11.1918], [10.8328, -10.8328, -5.5959], [-10.8328, -10.8328, 5.5959]], "perfect crystal, in r²SCAN": {"Al": {}, "Ca": {}}, "forms, with energies over each method's lowest": [{"form": 1, "energy, eV": {"r²SCAN": 0.0, "PBEsol": 0.0, "RPBE": 0.0}, "in r²SCAN": {"parts": [{"part": "Al vacancy", "site's multiplicity and symmetry": "4, -4m2", "neighbours": {"Al": "1 at 1.89, 2 at 1.97, 1 at 2.09, 2 at 3.08, 2 at 3.15"}, "neighbours in the perfect cell": {"Al": "4 at 2.65, 4 at 3.06"}}, {"part": "Ca vacancy", "neighbours": {"Al": "2 at 2.95, 2 at 3.13, 2 at 3.22, 2 at 3.23, 1 at 3.50, 2 at 3.51, 2 at 3.56, 2 at 3.61"}, "neighbours in the perfect cell": {"Al": "8 at 3.32, 8 at 3.54"}}], "the parts' distances from each other": [3.54], "other atoms far off any site, with that distance": [["Al", 0.78], ["Al", 0.74], ["Al", 0.74]], "structure": {"elements, in order": "Al99Ca24", "positions": [[-2.1664, -14.4535, -1.5981], [-2.1664, -15.0848, -10.163], [0.0612, -15.2253, -2.7579], [-0.097, -15.0966, -8.432], [-0.0819, -17.255, -6.8868], [-0.09, -17.3023, -4.3362], [2.1284, -17.3386, -8.3794], [1.9515, -13.011, -2.8816], [2.197, -15.1421, -1.2553], [2.1527, -15.1572, -9.8887], [4.3414, -15.1791, -2.7957], [4.3326, -10.8296, -8.3869], [4.298, -12.9987, -6.8557], [4.2235, -13.0003, -4.3011], [6.4771, -12.9982, -8.385], [-6.4936, -8.6821, -2.7968], [-6.5157, -10.868, -1.271], [-6.4929, -10.8418, 1.2909], [-4.3726, -10.8481, -2.8277], [-4.2777, -10.9168, -8.3787], [-4.2018, -13.0597, -6.7092], [-3.6392, -13.0985, -4.0983], [-2.1665, -13.0154, -8.4346], [-2.1668, -8.8448, -2.7398], [-2.1673, -11.369, -1.4848], [-2.1664, -10.8837, -10.0579], [0.0382, -10.8483, -2.8275], [-0.0551, -10.9166, -8.3787], [-0.1317, -13.0591, -6.7089], [-0.6946, -13.0982, -4.0983], [2.0628, -12.9963, -8.3158], [2.1608, -8.6819, -2.7969], [2.182, -10.868, -1.2714], [2.1601, -10.8419, -9.901], [4.3435, -10.824, -2.7915], [4.3668, -6.4999, -8.4068], [4.3267, -8.6628, -6.8615], [4.3264, -8.6672, -4.3279], [6.4868, -8.648, -8.4081], [6.4962, -8.6323, -13.9826], [6.5058, -10.8225, -12.4641], [6.5037, -10.8285, -9.9169], [8.6662, -10.809, -13.9957], [-2.1661, -17.1126, -2.6907], [8.6658, -8.5621, -6.8862], [8.6664, -8.6409, -15.5285], [0.0123, -19.4806, -2.8122], [2.1331, -17.3325, -2.811], [-8.6605, -8.6628, 4.3301], [-8.6589, -8.6674, -4.3281], [-6.5002, -8.6693, 2.7959], [4.3294, -15.1677, -8.3836], [-6.519, -6.5084, -1.2711], [-6.517, -6.5063, 1.2661], [-4.3485, -6.5052, -2.8028], [-4.3397, -6.5032, -8.403], [-4.3264, -8.6842, -6.8907], [-4.312, -8.6718, -4.3293], [-2.1667, -8.7344, -8.4479], [-2.1663, -4.3628, -2.7795], [-2.1669, -6.5886, -1.2954], [-2.1664, -6.5231, -9.9331], [0.0149, -6.5054, -2.8027], [0.0068, -6.5033, -8.4028], [-0.0074, -8.6842, -6.8902], [-0.0211, -8.672, -4.3289], [2.1663, -8.6696, -8.3955], [2.1708, -4.335, -2.7877], [2.1853, -6.5084, -1.271], [2.1841, -6.5066, -9.9255], [4.3708, -6.5058, -2.7832], [-6.2849, -13.011, -2.8813], [4.3022, -4.3094, -6.8513], [4.3474, -4.3245, -4.2929], [-4.3941, -15.2255, -2.7572], [-4.2359, -15.097, -8.4321], [6.5808, -6.4224, -12.4823], [6.5903, -6.4695, -9.9316], [-2.1669, -17.2222, -8.5075], [6.4597, -12.9942, -14.0055], [-4.3278, -4.331, -6.8685], [-4.3305, -4.3346, -4.3208], [-2.1667, -4.3515, -8.4018], [8.6665, -10.7876, -8.375], [-2.1669, -2.16, -1.2768], [-2.1665, -2.1643, -9.9122], [0.022, -2.1654, -2.7892], [0.0401, -2.1614, -8.4095], [-0.0058, -4.331, -6.8683], [-0.002, -4.3347, -4.3207], [2.1577, -4.3464, -8.3915], [-8.6655, -10.8297, 2.8048], [2.2011, -2.1661, -1.2598], [2.2762, -2.1677, -9.897], [-6.3964, -12.9964, 2.8759], [0.0039, -19.465, -8.387], [-0.0062, 0.0106, -6.8682], [-0.0035, 0.0044, -4.3211], [-8.6767, -10.824, -2.7916], [-0.0019, -17.2967, 0.0003], [2.098, -15.1548, -5.5878], [4.3427, -12.9965, -11.1783], [-6.4393, -10.8637, -5.6057], [-4.4287, -12.988, 0.0661], [-2.167, -10.7577, -5.6577], [0.0956, -12.9881, 0.0659], [2.1061, -10.8634, -5.6052], [4.3644, -8.6436, -11.1965], [6.4933, -10.824, -5.5947], [8.6662, -8.6605, -11.2008], [-8.6975, -8.6434, -0.0048], [-6.4976, -6.5037, -5.5886], [-4.3236, -8.7171, -0.015], [-2.1666, -6.5043, -5.6024], [-0.0098, -8.7172, -0.0153], [2.1643, -6.5038, -5.5886], [4.4017, -4.3222, -11.1831], [6.5016, -6.4641, -5.5953], [-4.3443, -4.3374, -0.0008], [-2.1664, -2.1636, -5.5936], [0.011, -4.3376, -0.0008], [2.157, -2.1637, -5.5821], [0.0063, 0.0088, 0.0011]]}}}, {"form": 2, "energy, eV": {"r²SCAN": 0.04, "PBEsol": 0.18, "RPBE": 0.07}, "in r²SCAN": {"parts": [{"part": "Al vacancy", "site's multiplicity and symmetry": "4, 4mm"}, "Ca vacancy"], "the parts' distances from each other": [4.32], "its vibrations' entropy over form 1's, with thermal expansion, in k": 0.2, "its share of these defects at 300 °C": 0.11}}, {"form": 3, "energy, eV": {"r²SCAN": 0.14, "PBEsol": 0.3, "RPBE": 0.17}, "in r²SCAN": {"parts": [{"part": "Al vacancy", "site's multiplicity and symmetry": "4, 4mm"}, "Ca vacancy"], "the parts' distances from each other": [3.32], "its vibrations' entropy over form 1's, with thermal expansion, in k": 0.7, "its share of these defects at 300 °C": 0.09}}, {"form": 4, "energy, eV": {"r²SCAN": 0.15, "PBEsol": 0.32, "RPBE": 0.18}, "in r²SCAN": {"parts": [{"part": "Al vacancy", "site's multiplicity and symmetry": "4, 4mm"}, "Ca vacancy"], "the parts' distances from each other": [6.12]}}, {"form": 5, "energy, eV": {"r²SCAN": 0.83, "PBEsol": 0.74, "RPBE": 0.75}, "in r²SCAN": {"parts": [{"part": "Al vacancy", "site's multiplicity and symmetry": "4, -4m2"}, {"part": "Al vacancy", "site's multiplicity and symmetry": "4, -4m2"}, "Al on Ca's site"], "the parts' distances from each other, from an antisite's lattice site": [4.33, 3.54, 3.54], "other atoms far off any site, with that distance": [["Al", 1.45], ["Al", 0.79], ["Al", 0.69], ["Al", 0.69], ["Al", 0.64]]}}, {"form": 6, "energy, eV": {"r²SCAN": 0.84, "PBEsol": 0.74, "RPBE": 0.75}, "in r²SCAN": {"parts": [{"part": "Al vacancy", "site's multiplicity and symmetry": "4, -4m2"}, {"part": "Al vacancy", "site's multiplicity and symmetry": "4, -4m2"}, "Al on Ca's site"], "the parts' distances from each other, from an antisite's lattice site": [4.33, 3.54, 3.54], "other atoms far off any site, with that distance": [["Al", 1.56], ["Al", 0.72], ["Al", 0.7], ["Al", 0.67], ["Al", 0.67]]}}, {"form": 7, "energy, eV": {"r²SCAN": 0.85, "PBEsol": 0.57, "RPBE": 0.69}, "in r²SCAN": {"parts": [{"part": "Al vacancy", "site's multiplicity and symmetry": "4, 4mm"}, {"part": "Al vacancy", "site's multiplicity and symmetry": "4, 4mm"}, "Al on Ca's site"], "the parts' distances from each other, from an antisite's lattice site": [4.33, 3.32, 3.32], "other atoms far off any site, with that distance": [["Al", 1.07]]}}], "hops, with energies likewise": [{"hop": 1, "from form": 6, "to form": 5, "moves": ["Al goes 0.69 Å", "Al goes 0.53 Å", "Al goes 0.53 Å", "Al goes 0.53 Å", "Al goes 0.53 Å"], "saddle, eV": {"r²SCAN": 0.87, "PBEsol": 0.81, "RPBE": 0.8}}, {"hop": 2, "from form": 1, "to form": 6, "moves": ["Al goes 2.12 Å, from Al's site to off the sites"], "saddle, eV": {"r²SCAN": 0.96, "PBEsol": 0.88, "RPBE": 0.87}, "note": "To within 0.15 Å, its saddle is also that of hop 3, and they share its rate in the diffusion."}, {"hop": 3, "from form": 1, "to form": 5, "moves": ["Al goes 2.2 Å, from Al's site to off the sites", "Al goes 1.49 Å along about ⟨010⟩"], "saddle, eV": {"r²SCAN": 0.96, "PBEsol": 0.88, "RPBE": 0.87}, "note": "To within 0.15 Å, its saddle is also that of hop 2, and they share its rate in the diffusion."}, {"hop": 4, "from form": 3, "to form": 7, "moves": ["Al goes 2.48 Å, from Al's site to off the sites"], "saddle, eV": {"r²SCAN": 0.98, "PBEsol": 0.84, "RPBE": 0.86}}, {"hop": 5, "from form": 3, "to form": 3, "moves": ["Ca goes 4.33 Å along about ⟨010⟩, from Ca's site to Ca's site"], "saddle, eV": {"r²SCAN": 1.75, "PBEsol": 2.04, "RPBE": 1.62}, "r²SCAN Vineyard prefactor from form 1, THz": 0.055}, {"hop": 6, "from form": 1, "to form": 1, "moves": ["Ca goes 4.48 Å along about ⟨010⟩, from Ca's site to Ca's site", "Al swings aside and back", "Al swings aside and back"], "saddle, eV": {"r²SCAN": 1.79, "PBEsol": 2.02, "RPBE": 1.67}, "r²SCAN Vineyard prefactor from form 1, THz": 0.088}], "directions": {"in the basal plane": {"the hops in one period of r²SCAN's route, each in some orientation and sense": [5, 4, 4], "limiting hop": {"r²SCAN": 5, "PBEsol": 6, "RPBE": 5}, "migration barrier, eV": {"r²SCAN": 1.75, "PBEsol": 2.02, "RPBE": 1.62, "spread": "0.40 eV, or 22% of their mean size"}, "form 1 isn't on this route, whose barrier from its own lowest form is, in eV": {"r²SCAN": 1.61, "PBEsol": 1.74, "RPBE": 1.45}, "activation energy, with its formation, eV": {"r²SCAN": 3.08, "PBEsol": 3.0, "RPBE": 2.62, "spread": "0.45 eV, or 16% of their mean size"}, "r²SCAN migration volume": 32.3, "rates": {"r²SCAN unstable mode, i THz": 2.0, "r²SCAN Vineyard prefactor from form 1, in the fixed cell, THz": 0.055, "doubt": "This prefactor is under a hundredth of our hops' median, as the saddle stiffens the fixed cell's vibrations. We haven't tested whether the harmonic approximation holds there, so these rates may be far off.", "prefactor with thermal expansion, as used, THz": 50.0, "prefactor in a method with another limiting hop or lowest form, from r²SCAN's vibrations of those, with thermal expansion, as used, THz": {"PBEsol": 42.0}, "log10 of the passages over one such saddle each way, per second, over the number of defects in the lowest form": {"100 °C": {"r²SCAN": -10.0, "PBEsol": -13.6, "RPBE": -8.2, "spread": 5.4}, "300 °C": {"r²SCAN": -1.7, "PBEsol": -4.1, "RPBE": -0.6, "spread": 3.5}, "400 °C": {"r²SCAN": 0.6, "PBEsol": -1.5, "RPBE": 1.6, "spread": 3.1}}}, "log10 of the defect's own diffusion coefficient at 300 °C, in cm²/s": {"r²SCAN": -16.8, "PBEsol": -19.1, "RPBE": -15.6}, "doubts": ["Some of these results are doubtful; see the notes after them."], "limiting saddle, in r²SCAN": {"moving atoms": [{"element": "Ca", "off the straight line": 0.99, "neighbours": {"Al": "1 at 2.77, 1 at 2.90, 1 at 3.15, 1 at 3.25, 1 at 3.28, 2 at 3.31"}}], "structure": {"elements, in order": "Al99Ca24", "positions": [[-2.0649, -13.1777, -2.7785], [-2.7002, -15.1666, -9.4991], [0.1424, -15.1659, -3.114], [-0.1969, -15.1659, -8.4227], [0.0728, -17.3463, -6.914], [0.0157, -17.3843, -4.4144], [2.2276, -17.3248, -8.42], [2.1852, -13.0015, -2.8613], [2.1196, -15.1657, -1.3377], [1.9553, -15.1659, -9.9635], [4.3257, -15.1662, -2.8226], [4.3055, -10.8257, -8.4084], [4.3995, -13.0051, -6.8975], [4.3525, -12.9893, -4.3622], [6.5528, -12.9961, -8.4126], [-6.5272, -8.6734, -2.8126], [-6.4448, -10.8269, -1.2596], [-6.4953, -10.8454, 1.278], [-4.2628, -10.8332, -2.7722], [-4.3173, -10.8159, -8.3949], [-4.3404, -12.9254, -6.785], [-4.2916, -13.0408, -4.2459], [-2.153, -12.9032, -8.325], [-2.1712, -8.731, -2.7741], [-2.0563, -10.9913, -1.2812], [-2.1498, -10.8409, -9.9436], [0.056, -10.8379, -2.8308], [-0.017, -10.817, -8.4088], [0.0732, -12.9852, -6.9144], [0.0159, -12.9478, -4.4147], [2.228, -13.007, -8.42], [2.1683, -8.6803, -2.7879], [2.1776, -10.8765, -1.2836], [2.1186, -10.8713, -9.9426], [4.3547, -10.8311, -2.8038], [4.3391, -6.5174, -8.3713], [4.3881, -8.672, -6.8555], [4.3375, -8.6539, -4.3179], [6.5703, -8.6659, -8.368], [6.5155, -8.6827, -13.9907], [6.5196, -10.8393, -12.4552], [6.486, -10.824, -9.9145], [8.6823, -10.826, -13.9982], [-2.0654, -17.1548, -2.7787], [8.7765, -8.5076, -6.8766], [8.6831, -8.659, -15.5392], [0.0557, -19.4942, -2.8307], [2.1853, -17.33, -2.8614], [-8.6554, -8.6221, 4.3124], [-8.7141, -8.6278, -4.3467], [-6.4782, -8.6682, 2.7922], [4.2159, -15.1658, -8.4651], [-6.4334, -6.4937, -1.3019], [-6.4803, -6.5103, 1.2335], [-4.28, -6.5031, -2.8167], [-4.3367, -6.5051, -8.4041], [-4.3132, -8.6592, -6.8593], [-4.3466, -8.6752, -4.3187], [-2.1505, -8.6737, -8.4024], [-2.2144, -4.333, -2.7996], [-2.1164, -6.5264, -1.2839], [-2.1718, -6.5026, -9.9299], [0.0451, -6.4972, -2.7973], [-0.021, -6.5048, -8.3895], [0.0276, -8.6679, -6.8651], [-0.0104, -8.6601, -4.3252], [2.2092, -8.7002, -8.388], [2.1124, -4.3329, -2.7724], [2.1895, -6.5089, -1.2392], [2.1538, -6.5139, -9.8873], [4.3277, -6.4971, -2.7609], [-6.4934, -12.9815, -2.7755], [4.4802, -4.3331, -6.8824], [4.2464, -4.3333, -4.3287], [-3.9937, -15.1659, -2.6012], [-4.7519, -15.1656, -8.0729], [6.4921, -6.573, -12.3809], [6.541, -6.4584, -9.8418], [-2.1531, -17.4295, -8.3246], [6.4962, -12.9934, -14.0], [-4.3301, -4.3329, -6.8814], [-4.4024, -4.3332, -4.334], [-2.1446, -4.3335, -8.3949], [8.6615, -10.7678, -8.3699], [-2.1163, -2.1397, -1.284], [-2.1717, -2.1645, -9.9299], [0.0453, -2.1697, -2.7972], [-0.0209, -2.1611, -8.3895], [0.0376, -4.3329, -6.865], [-0.0507, -4.3334, -4.3199], [2.231, -4.3333, -8.3558], [-8.6644, -10.8182, 2.808], [2.1897, -2.1568, -1.2392], [2.154, -2.1527, -9.8872], [-6.505, -13.0022, 2.835], [-0.0168, -19.5145, -8.4085], [0.0275, 0.0019, -6.8649], [-0.0104, -0.0066, -4.325], [-8.6237, -10.799, -2.7921], [-2.1686, -15.1658, -5.7466], [2.1951, -15.1659, -5.6891], [4.2997, -13.0172, -11.2107], [-6.5111, -10.8005, -5.5656], [-4.3042, -13.0158, 0.0314], [-2.1576, -10.8411, -5.5669], [-0.8905, -15.166, -0.4073], [2.2037, -10.8208, -5.6308], [4.3216, -8.6982, -11.1614], [6.5431, -10.803, -5.6147], [8.6751, -8.6579, -11.1628], [-8.6292, -8.6782, -0.035], [-6.5331, -6.4814, -5.6149], [-4.2896, -8.6963, -0.0191], [-2.1716, -6.4999, -5.5985], [0.0129, -8.6943, -0.007], [2.1818, -6.5032, -5.6003], [4.327, -4.333, -11.0347], [6.5285, -6.4837, -5.5643], [-4.3037, -4.3333, -0.022], [-2.1716, -2.1664, -5.5986], [0.0101, -4.3332, 0.0136], [2.1819, -2.1633, -5.6006], [0.013, 0.0279, -0.0067]]}}, "notes_on_the_results": {"doubts": ["Hop 6's Vineyard prefactor from form 1 is 0.088 THz, about a hundredfold or more from our hops' median. With thermal expansion, as used, that hop's prefactor from that form is 42 THz. We haven't tested whether the harmonic approximation holds there, so the rates or diffusion that rest on it, in PBEsol, may be far off."]}}, "along c": "The search found no route that advances without end."}, "for reference, copper's vacancy, calculated alike": {"migration barrier, eV": {"r²SCAN": 0.81, "PBEsol": 0.82, "RPBE": 0.69}, "activation energy, with its formation, eV": {"r²SCAN": 1.96, "PBEsol": 2.07, "RPBE": 1.68}}, "doubts": ["Some of these results are doubtful; see the notes after them."], "notes_on_the_results": {"doubts": ["The potential's search left paths untried or unsettled that might be lower."]}, "run_times": ["r²SCAN relaxation of the crystal, and its stresses in each functional, in our DFT code (5 atoms): 65 s on 16 vCPUs (AMD EPYC).", "r²SCAN relaxation in our DFT code (125 atoms): 7 s on one H200.", "r²SCAN single point, with a search for lower electronic states, in our DFT code (125 atoms): 16 s on one H200.", "PBEsol single point, with a search for lower electronic states, in our DFT code (125 atoms): 11 s on one H200.", "RPBE single point, with a search for lower electronic states, in our DFT code (125 atoms): 11 s on one H200.", "r²SCAN vibrations in our DFT code, 2 runs (125 atoms): 11 to 12 s each on one H200.", "search for forms and paths on a learned potential (123 atoms): 6,415 s on 16 vCPUs (AMD EPYC).", "r²SCAN single points on proposed structures in our DFT code, 3 runs (123 atoms): 13 to 14 s each on one H100.", "r²SCAN relaxation in our DFT code, 8 runs (123 atoms): 8 to 11 s each on one H100.", "r²SCAN climbing-image elastic band in our DFT code, 9 runs (123 atoms): 18 to 34 s each on one H100.", "r²SCAN single point, with a search for lower electronic states, in our DFT code, 11 runs (123 atoms): 15 to 22 s each on one H100.", "PBEsol single point, with a search for lower electronic states, in our DFT code, 12 runs (123 atoms): 13 to 16 s each on one H100.", "RPBE single point, with a search for lower electronic states, in our DFT code, 12 runs (123 atoms): 13 to 18 s each on one H100.", "r²SCAN vibrations, for some of the atoms, in our DFT code, 10 runs (123 atoms): 1,775 to 4,537 s each on 16 vCPUs (AMD EPYC, Intel Xeon, Intel Xeon 6975P-C).", "r²SCAN single point, with a search for lower electronic states, in our DFT code, 2 runs (123 atoms): 173 to 282 s each on 16 vCPUs (AMD EPYC, Intel Xeon).", "RPBE single point, with a search for lower electronic states, in our DFT code (123 atoms): 122 s on 16 vCPUs (AMD EPYC).", "PBEsol single point, with a search for lower electronic states, in our DFT code (123 atoms): 125 s on 16 vCPUs (Intel Xeon)."]}